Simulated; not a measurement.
{"property": "structure and energy of a dislocation's core", "host": "BAs", "host_structure": "zinc-blende", "dislocation": "30° Shockley partial", "burgers_vector": "1/6⟨112⟩, 1.95 Å long", "line": "⟨110⟩", "glide_plane": "{111}", "form": "glide set, with its core atoms paired along the line", "series": "The 30° Shockley partial by host and by form, and the dislocations of BAs.", "cell": "A periodic cell of 288 atoms, 6.8 Å long along the line, has two straight dislocations of opposite sign, joined by a ribbon of intrinsic stacking fault. Each lies 16 Å from the nearest other, and the cell was strained to cancel its mean stress, except along the line. The two cores are chemically unlike, and can carry opposite charges, which shifts each one's electrostatic potential.", "method": "Plane-wave PAW DFT, at 0 K, with no vibrations or spin–orbit coupling. Every run has a cutoff of 330 eV (the middle of its fade, and below the program's default for many elements), with the DFT code's larger frozen core for As, and Gaussian smearing of 0.01 eV. r²SCAN relaxed the structures, at its own lattice. The values in HSE06 and a dielectric-dependent r²SCAN hybrid (10.7% exact exchange, which is 1/ε∞ in r²SCAN) are single points on those. Each supercell's energy follows the DFT code's search for lower electronic states, magnetic ones included. Forces are under 0.005 eV/Å on a 1×1×2 k-mesh that is shifted by a quarter step. The final energies and bands are on Γ-centred meshes, of 1×1×6 in r²SCAN, and 1×1×4 in HSE06 and the dielectric-dependent r²SCAN hybrid.", "search": "Classical potentials, fitted to other crystals of this sort or to this one, relaxed 693 starts from elasticity, some after heating. DFT relaxed 3 of their low or well-known forms. The learned potential PET-MAD then relaxed 320 random leaps from the lowest, and DFT relaxed 1 of its other forms. Only neutral, stoichiometric cells of this period were tried.", "definition": "Energies are for each Å of one dislocation, as the mean of the two. The excess is over the same atoms in the perfect crystal, and depends on this cell. The core's energy is that less the array's anisotropic elastic energy and the fault's, such that a lone dipole of width d along x has 2 E_core + 2 K ln(d/b) + γd. So it depends on the choice of b as the core's radius. The excess volume is the cell's over the crystal's for the same atoms, at the crystal's length along the line. Forms are compared by the core's energy, with r²SCAN's elastic and fault energies in every method.", "known_errors": "This kind of calculation missed its check against measurements. Only 4 of 11 HSE06 level depths were within a factor of 1.5 (median error 61%), and those of partials in CdTe, ZnSe and GaN, which charge each other in these cells, were 680–850% too deep. r²SCAN matched 9 of 11 imaged forms, no better than guessing, missing AlN's edge and GaN's mixed core. Two spacings in CdTe were 1% and 11% too wide. Energies and bond lengths are unchecked. For the lowest forms of 12 partials and Lomer dislocations, a cell with 1.8 times the atoms changed the core's energy by 0.005 eV/Å (2%) on average, and the array's HSE06 gap by 0.05 eV (5%). Split and metallic cores can change several times as much. In 19 random cases, twice as many leaps from another seed found a lower form twice, by up to 0.015 eV/Å (4%), and once missed the first search's, by 0.07 eV/Å (12%). In 58 tests of r²SCAN, PBEsol and RPBE on small cells, these settings gave forces within 0.5% of those at 600 eV with the default cores.", "excess_energy_eV_per_ang": {"r²SCAN": 0.681, "HSE06": 0.691, "dielectric-dependent r²SCAN hybrid": 0.705}, "in_r²SCAN": {"core_energy_eV_per_ang": 0.2, "elastic_energy_eV_per_ang": 0.451, "prefactor_K_eV_per_ang": 0.262, "fault_energy_mJ_per_m2": 59, "excess_volume_ang3_per_ang": 1.6, "crystal": {"lattice_ang": {"a": 4.785}, "stiffness_GPa": {"C11": 289, "C12": 66, "C44": 157}}}, "forms": {"energy_over_r²SCAN's_lowest_form_eV_per_ang": {"glide set, with its core atoms paired along the line": {"r²SCAN": 0.0, "HSE06": 0.0, "dielectric-dependent r²SCAN hybrid": 0.0}, "shuffle set, without the glide set's core column": {"r²SCAN": 0.624, "HSE06": 0.688, "dielectric-dependent r²SCAN hybrid": 0.66}}, "agreement": "No method puts another form more than 0.005 eV/Å below r²SCAN's lowest.", "caution": "Some of these results are doubtful; see the notes after them.", "starts_that_gave_no_form_of_their_own": {"glide set, unreconstructed": "It became like the form: glide set, with its core atoms paired along the line."}, "notes_on_the_results": {"caution": ["The forms' two cores ended from 16 to 19 Å apart along x. The elastic term makes up for that only roughly: one 60° core of Si differed by 0.06 eV/Å (18%) between 17 and 21 Å."]}}, "Kohn_Sham_levels": {"about": "In eV above the perfect crystal's valence edge, as the potential at the atoms farthest from the cores places it, and at the mesh's k-points. Each lowest_empty_level includes any fall that r²SCAN finds on a mesh with 3×3 points across the line, which catches valleys away from Γ. They include the shifts from the array's strain and its fault. Where has_gap is false, bands overlap or are partly filled. bands has up to four filled and four empty ones that reach into the gap (in a magnetic cell each is one spin's), each as its lowest and highest level, its filling, and at its end nearest mid-gap its shares within 2.3 bonds of the B core and the As core (where an even spread gives 0.11).", "r²SCAN": {"crystal's_gap": 1.4, "highest_filled_level": 0.11, "lowest_empty_level": 0.7, "has_gap": true}, "HSE06": {"crystal's_gap": 1.84, "highest_filled_level": 0.12, "lowest_empty_level": 1.16, "has_gap": true, "bands": [[-0.43, 0.12, 1.0, 0.2, 0.07], [1.16, 1.8, 0.0, 0.0, 0.85]]}, "dielectric-dependent r²SCAN hybrid": {"crystal's_gap": 1.9, "highest_filled_level": 0.12, "lowest_empty_level": 1.16, "has_gap": true}}, "structure_in_r²SCAN": {"about": "z is along the line, and y normal to {111}. The atoms nearest to a core are given as element, x, y and z in Å from its middle, and Löwdin charge in e (less the cell's mean). Atoms count as bonded within 1.2 times the crystal's bond, and like ones that share no unlike neighbour within 1.22 times their covalent radii's sum and 1.4 bonds (1.5 if both lack a neighbour). A core is named after the element of most of its oddly bonded atoms.", "cell_ang": [[18.1, -16.62, 0.84], [17.17, 16.62, -0.69], [0.0, 0.0, 6.77]], "B core": {"period_ang": 6.77, "in_6.77_ang_of_line": {"rings_of_3_4_5_or_7_atoms": {"5": 3}, "atoms_without_their_four_usual_neighbours": {"B bonded to 3 As and 1 B": 2}}, "shortest_and_longest_bonds_ang": {"B–As": [2.0, 2.19], "B–B": [1.82, 1.82]}, "least_and_greatest_bond_angle_deg": [87, 130], "least_and_greatest_Voronoi_volume_percent_over_the_crystal's": [-8.0, 12.6], "atoms": ["B 0.09 0.47 2.02 -0.50", "B 0.15 0.47 3.85 -0.49", "As -1.56 -0.38 4.86 0.51", "As -1.68 -0.39 1.60 0.60", "As 1.77 -0.39 1.01 0.50", "As 1.91 -0.42 4.27 0.59", "As 0.13 2.42 4.57 0.59", "As 0.10 2.42 1.34 0.59", "B -2.57 0.28 6.59 -0.56", "B -2.72 0.27 3.24 -0.57", "B 2.78 0.29 6.05 -0.56", "B -1.44 -2.44 5.24 -0.55", "B -1.46 -2.46 1.87 -0.56", "B 2.95 0.25 2.63 -0.57", "B 1.63 -2.47 0.62 -0.55", "B 1.66 -2.49 3.99 -0.56", "B -0.81 3.02 6.36 -0.58", "As -0.39 -3.12 0.27 0.54", "As -0.38 -3.13 3.65 0.54", "B -0.87 3.19 2.99 -0.61", "As -2.73 2.34 6.50 0.60", "As -2.75 2.36 3.13 0.59", "B 2.03 3.09 1.15 -0.60", "B 2.05 3.09 4.50 -0.60", "As 2.95 2.37 6.17 0.59", "As 3.00 2.35 2.78 0.59"]}, "As core": {"period_ang": 6.77, "in_6.77_ang_of_line": {"rings_of_3_4_5_or_7_atoms": {"5": 3}, "atoms_without_their_four_usual_neighbours": {"As bonded to 1 As and 3 B": 2}}, "shortest_and_longest_bonds_ang": {"B–As": [2.01, 2.19], "As–As": [2.6, 2.6]}, "least_and_greatest_bond_angle_deg": [93, 125], "least_and_greatest_Voronoi_volume_percent_over_the_crystal's": [-4.6, 12.8], "atoms": ["As -0.05 -0.86 1.75 0.52", "As -0.11 -0.85 5.91 0.52", "B 1.66 0.01 5.25 -0.58", "B 1.76 0.02 1.81 -0.60", "B -1.79 0.02 2.41 -0.58", "B -1.91 0.04 5.85 -0.60", "As 1.48 2.06 4.89 0.56", "As 1.51 2.07 1.50 0.56", "As -1.59 2.09 2.77 0.55", "As -1.61 2.10 6.16 0.55", "As 2.67 -0.69 3.56 0.60", "B 0.44 2.73 3.09 -0.55", "B 0.43 2.74 6.48 -0.55", "As 2.76 -0.68 0.15 0.60", "B -0.10 -2.86 5.55 -0.62", "B -0.07 -2.86 2.08 -0.62", "As -2.80 -0.69 4.10 0.59", "As -2.91 -0.67 0.74 0.60", "As 0.87 -3.47 3.79 0.61", "As 0.91 -3.58 0.40 0.63", "B -2.58 2.81 4.45 -0.56", "B -2.59 2.82 1.08 -0.56", "B 2.78 -2.75 3.64 -0.60", "B 2.80 -2.77 0.26 -0.60"]}}, "run_times": ["r²SCAN relaxations of a clean dipole's atoms and cell, in the DFT code, 3 runs (284 to 288 atoms): 419 to 4,740 s each on 8 vCPUs (AMD EPYC).", "r²SCAN band edges of a clean dipole, in the DFT code, 2 runs (288 atoms): 23 to 32 s each on 16 vCPUs (AMD EPYC).", "r²SCAN band edges of a clean dipole, in the DFT code (288 atoms): 17 s on one H200.", "r²SCAN single point of a clean dipole, with a search for lower electronic states, in the DFT code (288 atoms): 149 s on 16 vCPUs (AMD EPYC).", "HSE06 single point of a clean dipole, with a search for lower electronic states, in the DFT code (288 atoms): 21 s on one H200.", "dielectric-dependent r²SCAN hybrid single point of a clean dipole, with a search for lower electronic states, in the DFT code (288 atoms): 31 s on one H200.", "r²SCAN relaxations of the stacking fault alone, in the DFT code (12 atoms): 32 s on 8 vCPUs (AMD EPYC).", "a search for other forms of the cores, with the learned potential PET-MAD, 2 runs (284 to 288 atoms): 612 to 831 s each on 16 vCPUs (AMD EPYC).", "r²SCAN single point of the perfect supercell, with a search for lower electronic states, in the DFT code (288 atoms): 108 s on 16 vCPUs (AMD EPYC).", "HSE06 single point of the perfect supercell, with a search for lower electronic states, in the DFT code (288 atoms): 19 s on one H100.", "dielectric-dependent r²SCAN hybrid single point of the perfect supercell, with a search for lower electronic states, in the DFT code (288 atoms): 28 s on one H200."]}